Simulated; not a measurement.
{"formula": "PbSn2Po3", "space_group": "Immm", "property": "electric field gradients and quadrupole couplings", "method": {"name": "r²SCAN+rVV10", "program": "dft", "known_error": "In our tests on 74 crystals, 83 quadrupole couplings of various elements lay typically 10% from the measured ones, and within 25% four times in five, though small ones can be far off."}, "notes": ["The gradients are for atoms at rest. Vzz is the tensor's principal value of largest size. A site's number counts its element's sites in the structure's order.", "Spin–orbit coupling is left out, which can move the gradients at and beside Pb, Sn and Po. In our tests it moved some heavy elements' by next to nothing, and Bi's in Bi₂Se₃ by over half.", "The remaining notes are on the crystal's structure and ground state.", "Nearly all the compounds of Po from which the hull is built are copies of like elements' compounds, so a missing competing phase is likelier than usual."], "caution": "The crystal's structure or ground state is in some doubt; see the notes after the results.", "values": {"sites": {"Pb": {"Vzz_1e21_V_per_m2": -0.93, "asymmetry": 0.33, "Vzz_axis": "along c"}, "Sn": {"Vzz_1e21_V_per_m2": -0.18, "asymmetry": 0.51}, "Po1": {"Vzz_1e21_V_per_m2": -10.8, "asymmetry": 0.2}, "Po2": {"Vzz_1e21_V_per_m2": 6.13, "asymmetry": 0.28}}}, "structure": {"cell": {"a": 4.608, "b": 6.53, "c": 13.835}, "sites": [["Pb", "2a", 0, 0, 0], ["Sn", "4i", 0, 0, 0.3349], ["Po", "2d", 0.5, 0, 0.5], ["Po", "4j", 0.5, 0, 0.1712]], "relaxed_in": "r²SCAN+rVV10", "starting_structure": "a guess, made by putting other elements into another crystal's structure, with its cell estimated from like compounds, by learned potentials and a fit to DFT's volumes"}, "ground_state": {"method": "r²SCAN+rVV10", "program": "dft", "energy_above_hull_meV_per_atom": 8, "magnetic_order": "none"}, "notes_on_the_results": {"notes": ["By Löwdin's projections, Pb's p orbital along the axis of Vzz holds 0.65 electrons, and the two across it 0.64 each on average. These counts move charge from anions to cations, so they compare only between sites with like neighbours, and to about 0.03 electron. In our tests an imbalance of under 0.2 electron followed the gradient poorly.", "We haven't compared a gradient at Pb, Po1 and Po2 with measurement, so the known error doesn't cover it.", "The remaining notes are on the crystal's structure and ground state.", "The ground state's bands, in r²SCAN+rVV10, touch or overlap only slightly, and that functional can close a real gap."]}, "run_times": {"this_property": ["r²SCAN+rVV10 single point with electric field gradients (6 atoms, 200 k-points): 35 s on 4 vCPUs (Intel Xeon).", "r²SCAN+rVV10 single point (6 atoms, 200 k-points): 26 s on 4 vCPUs (Intel Xeon).", "Together these used 4.1 vCPU-minutes."]}}